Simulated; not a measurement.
{"formula": "BaGeOF4", "space_group": "Pbcm", "property": "dielectric response", "method": {"name": "r²SCAN perturbation theory, at 0 K", "program": "dft", "known_error": "In our tests against measurements, in r²SCAN, electronic permittivities of main-group and closed-shell compounds were typically 4% too high (65 crystals), and static ones under 20 were 4% off (85, mostly measured at room temperature)."}, "notes": ["The indices and the reflectance, at normal incidence, hold well below the gap and above the vibrations, and the polarisability is by Clausius and Mossotti's relation. A single permittivity is a mean over directions, and the single index and the reflectance follow from the mean electronic permittivity. The principal indices are listed lowest first, and the birefringence is their spread.", "Tensors have x along a and y in the plane of a and b, and a Born tensor is that of the atom at its site's listed position, with a row for each direction of the field. An element's sites are numbered in the structure's order.", "The listed frequencies are harmonic, at Γ and transverse, with each degenerate set given once. Stability away from Γ wasn't calculated.", "The remaining notes are on the crystal's structure and ground state.", "The gap of a halide in r²SCAN is typically 25 to 35% too narrow, by our tests."], "values": {"static_permittivity": 9.62, "electronic_permittivity": 2.55, "ionic_permittivity": 7.07, "refractive_index": 1.6, "principal_refractive_indices": [1.578, 1.6, 1.61], "birefringence": 0.032, "reflectance_below_the_gap": 0.053, "electronic_polarisability_Å3_per_formula_unit": 7.67, "static_permittivity_tensor": [[8.75, 0, 0], [0, 8.71, 0], [0, 0, 11.4]], "electronic_permittivity_tensor": [[2.49, 0, 0], [0, 2.56, 0], [0, 0, 2.59]], "born_charges_e": [{"site": "Ba", "mean": 2.72, "tensor": [[2.71, -0.03, 0], [-0.08, 2.84, 0], [0, 0, 2.61]]}, {"site": "Ge", "mean": 3.7, "tensor": [[3.4, 0.1, 0], [0.16, 3.69, 0], [0, 0, 4.02]]}, {"site": "O", "mean": -1.78, "tensor": [[-1.33, 0, 0], [0, -1.67, -0.34], [0, -0.5, -2.34]]}, {"site": "F1", "mean": -1.19, "tensor": [[-1.15, -0.24, 0], [-0.28, -1.17, 0], [0, 0, -1.25]]}, {"site": "F2", "mean": -1.13, "tensor": [[-1.5, -0.4, 0], [-0.37, -1.04, 0], [0, 0, -0.84]]}, {"site": "F3", "mean": -1.16, "tensor": [[-1.06, 0.15, 0.26], [0.16, -1.33, -0.17], [0.26, -0.11, -1.1]]}], "infrared_active_frequencies_cm-1": [73, 78, 107, 107, 109, 129, 143, 161, 162, 203, 222, 235, 255, 260, 304, 318, 337, 341, 352, 401, 407, 425, 437, 437, 513, 513, 550, 565, 592, 699, 836], "permittivity_that_each_adds": [1.92, 0.04, 0.52, 0.01, 1.5, 0.0, 0.81, 0.19, 0.12, 0.0, 0.02, 0.2, 0.0, 0.01, 0.08, 0.32, 0.09, 0.48, 0.17, 0.01, 0.01, 0.01, 0.03, 0.02, 0.17, 0.1, 0.0, 0.01, 0.08, 0.13, 0.02], "other_optical_frequencies_cm-1": [44, 49, 66, 68, 83, 87, 92, 100, 109, 116, 117, 118, 122, 136, 154, 164, 186, 198, 203, 221, 231, 241, 248, 262, 263, 310, 311, 321, 340, 345, 347, 370, 377, 379, 386, 402, 410, 415, 418, 422, 448, 492, 495, 512, 552, 552, 583, 591, 699, 851], "highest_polar_longitudinal_frequency_cm-1": 852}, "structure": {"cell": {"a": 5.304, "b": 13.34, "c": 5.34}, "sites": [["Ba", "4d", 0.2362, 0.1008, 0.25], ["Ge", "4d", 0.1994, 0.8234, 0.25], ["O", "4c", 0.941, 0.25, 0], ["F", "4d", 0.0809, 0.4093, 0.25], ["F", "4d", 0.4902, 0.2689, 0.25], ["F", "8e", 0.321, 0.5837, 0.517]], "relaxed_in": "r²SCAN", "starting_structure": "a guess, made by putting other elements into another crystal's structure, and relaxing or resizing it with learned potentials"}, "ground_state": {"method": "r²SCAN", "program": "dft", "energy_above_hull_meV_per_atom": 0, "magnetic_order": "none"}, "notes_on_the_results": {"notes": ["Of the 7.07 that the ions add to the mean permittivity, 1.92 comes from the vibration at 73 cm⁻¹ (kinetic energy 54% F and 36% Ba), 1.50 from that at 109 cm⁻¹ (50% Ba, 27% F and 16% Ge) and 0.81 from that at 143 cm⁻¹ (41% F, 41% Ba and 17% Ge). The polar vibrations' mean frequency, weighted by what each adds and taken over inverse squares, is 108 cm⁻¹.", "The lowest optical vibration's kinetic energy is 45% Ba, 27% Ge and 23% F, and the highest one's 92% O.", "The structure's symmetry forbids piezoelectricity."]}, "run_times": {"this_property": ["r²SCAN DFPT Γ-point phonons, permittivity and Born charges with their ground state (28 atoms, 36 k-points, further k-points of its own for the field's response): 82 s on 16 vCPUs (Intel Xeon)."]}}